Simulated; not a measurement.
{"formula": "Ba2Ca2P2S", "space_group": "I4/mmm", "property": "orbital make-up of the electronic states", "method": {"name": "r²SCAN+rVV10, with Löwdin's projections of the states", "program": "our DFT code", "known_error": "In our tests on 61 crystals, our DFT code and VASP agreed within 0.05 eV on a centre and 1 point on a share nine times in ten, but another choice of orbitals often changes a share by 10 to 60% of itself, and typically moves a centre by 0.1 eV, or by 0.3 for an early metal's d and 0.7 for a metal's p."}, "notes": ["Our DFT code projects the states on free atoms' orbitals, made orthogonal by Löwdin's method, and our own script averages over energy, so counts and shares are approximate.", "A shell's centre is the mean energy of the middle 80% of its filled states, over all its element's atoms, and its marks are the means around their 10% and 90% points. Its count includes its share of the bonds, so a formally empty shell has one too.", "Energies are from the valence-band top, and states are counted down to −17 eV. A shell may have gaps between its marks, so its centre is a mean and needn't be a level. Weight in a distant band can pull a mark far out, and the centre too.", "The shares of the highest filled and the lowest empty state are means over any states that are degenerate with them. Those within 0.3 eV can differ, since a flatter band nearby can outweigh that state.", "The rest of the states lies in shells that aren't named, such as most elements' outer s, or in no orbital, as between the atoms. Most metals' empty p shells aren't projected on, so their neighbours' counts and shares take in part of that weight.", "The empty d shells of Ba and Ca are projected on for the shares, and not for the counts.", "The d shells of Ba and Ca are wide enough to take in part of the neighbours' states, so their weight in the filled states can be too high.", "These states are calculated without spin–orbit coupling, which would split Ba 5p."], "caution": "The crystal's structure or ground state is in some doubt; see the notes after the results.", "structure": {"cell": {"a": 5.068, "c": 16.823}, "sites": [["Ba", "4e", 0, 0, 0.1817], ["Ca", "4c", 0, 0.5, 0], ["P", "4e", 0, 0, 0.3751], ["S", "2a", 0, 0, 0]], "relaxed_in": "r²SCAN+rVV10", "starting_structure": "a guess, made by putting other elements into a structure that a learned potential had relaxed, and scaling its cell"}, "values": {"filled_shells": {"Ba 5p": {"electrons_per_atom": 6.0, "centre_eV": -13.53, "lower_mark_eV": -13.9, "upper_mark_eV": -13.0}, "P 3p": {"electrons_per_atom": 4.9, "centre_eV": -0.96, "lower_mark_eV": -1.5, "upper_mark_eV": -0.3}, "S 3p": {"electrons_per_atom": 5.4, "centre_eV": -3.68, "lower_mark_eV": -4.4, "upper_mark_eV": -2.8}}, "shares_within_0.3_eV_of_the_valence_band_top_percent": {"P 3p": 78, "Ba 5d": 10, "S 3p": 3, "Ca 3d": 2, "the rest": 6}, "shares_within_0.3_eV_of_the_conduction_band_bottom_percent": {"Ba 5d": 86, "Ca 3d": 6, "P 3p": 5, "the rest": 4}, "shares_of_the_highest_filled_state_percent": {"P 3p": 77, "Ba 5d": 10, "S 3p": 9, "the rest": 5}, "shares_of_the_lowest_empty_state_percent": {"Ba 5d": 87, "Ca 3d": 8, "the rest": 5}}, "ground_state": {"method": "r²SCAN+rVV10", "program": "our DFT code", "energy_above_hull_meV_per_atom": 208, "magnetic_order": "none"}, "notes_on_the_results": {"notes": ["The highest energy at which Ba 5p holds most of the states is −12.65 eV, with no empty range between that and the next filled states.", "The remaining notes are on the crystal's structure and ground state.", "At its size, the gap in r²SCAN+rVV10 is typically 20 to 40% too narrow, by our tests, and can be under half the real one."]}, "run_times": {"this_property": ["Our DFT code, r²SCAN+rVV10 single point with density of states, 2 runs (7 atoms, 6×6×6 k-mesh, 12×12×12 k-mesh for the density of states): 13 to 15 s each on 16 vCPUs (AMD EPYC).", "Of these, the runs added for the analysis of the shells (methods run: r²SCAN+rVV10) used 4.0 vCPU-minutes.", "Of these, the runs added for the analysis of the band edges (methods run: r²SCAN+rVV10) used 3.5 vCPU-minutes.", "A calculation may also rest on runs that weren't added for it."]}}